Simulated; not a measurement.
{"formula": "PdSb2S4", "space_group": "P2_1/c", "property": "Seebeck coefficient against doping and temperature", "of": {"carriers": "holes"}, "method": {"name": "Boltzmann equation at a constant relaxation time, on r²SCAN's bands with spin–orbit coupling and without rVV10", "program": "The DFT code and BoltzTraP2 26.3.1", "known_error": "In our tests on 18 doped crystals with gaps under 1 eV in r²SCAN, it missed 76 measured coefficients by 24 μV/K in the median, and nine in ten by under 100. Our checks add no k-points between the lines that a note describes, so a value can occasionally be off by several times what they show, above all where many bands cross near an edge, as in a supercell."}, "notes": ["Each mass is that of one parabolic band with as many holes and the same conductivity or Seebeck coefficient. Those are of the holes alone, and count the undoped crystal's own among them.", "The values without an axis are for grains of all orientations side by side. In so low a symmetry the axes are the conductivity's principal ones, which are found anew at each doping and temperature.", "While one sign of carrier conducts, the coefficient depends on how the relaxation time changes with energy, and not on its length. The second set of values has scattering in proportion to the density of states, which in doped crystals missed measurements by more, nearly always falling short, and sometimes had the wrong sign.", "The highest power factor is sought among the dopings of 10¹⁷ to 10²¹ per cm³ that give the coefficient the carriers' own sign, and leave the Fermi level within 0.5 eV of the gap.", "Doping only moves the Fermi level in the static crystal's bands, which is crude at 10²¹ per cm³. Phonon drag and polarons are left out, and whether the crystal can be so doped or so heated isn't calculated.", "The remaining notes are on the crystal's structure and ground state.", "Without spin–orbit coupling, a narrow gap in r²SCAN+rVV10 of a compound of Sb, Te, Hg or Tl can be too wide as well as too narrow."], "caution": "Some of these results are doubtful; see the notes after them.", "values": {"net_doping_per_cm3": [1e+18, 1e+19, 1e+20, 1e+21], "seebeck_coefficient_microvolt_per_K": {"300 K": [439, 246, 88, 25], "600 K": [530, 336, 156, 50], "900 K": [264, 382, 208, 77]}, "seebeck_coefficient_with_scattering_by_density_of_states_microvolt_per_K": {"300 K": [391, 200, 53, -12], "600 K": [475, 280, 101, -18], "900 K": [430, 326, 140, -8]}, "seebeck_coefficient_by_axis_microvolt_per_K": {"best conducting": {"300 K": [436, 242, 84, 26], "600 K": [525, 330, 150, 47], "900 K": [333, 379, 201, null]}, "second": {"300 K": [442, 248, 91, 24], "600 K": [535, 340, 161, 51], "900 K": [360, 392, 212, null]}, "third": {"300 K": [446, 252, 94, 28], "600 K": [533, 346, 164, 63], "900 K": [-123, 358, 219, 97]}}, "conductivity_over_relaxation_time_1e18_per_ohm_m_s": {"300 K": [0.052, 0.52, 4.8, 30], "600 K": [0.048, 0.47, 4.4, 28], "900 K": [0.098, 0.43, 3.9, 25]}, "conductivity_over_relaxation_time_by_axis_1e18_per_ohm_m_s": {"best conducting": {"300 K": [0.08, 0.79, 7.0, 42], "600 K": [0.071, 0.7, 6.4, 38], "900 K": [0.13, 0.61, 5.5, 33]}, "second": {"300 K": [0.062, 0.62, 5.9, 38], "600 K": [0.059, 0.58, 5.6, 36], "900 K": [0.11, 0.53, 5.0, 33]}, "third": {"300 K": [0.014, 0.14, 1.4, 8.9], "600 K": [0.014, 0.14, 1.3, 8.8], "900 K": [0.051, 0.14, 1.2, 8.3]}}, "undoped_seebeck_coefficient_microvolt_per_K": {"600 K": 141, "900 K": 93}, "undoped_seebeck_coefficient_with_scattering_by_density_of_states_microvolt_per_K": {"600 K": 613, "900 K": 418}, "undoped_seebeck_coefficient_by_axis_microvolt_per_K": {"best conducting": {"600 K": 342, "900 K": 197}, "second": {"600 K": 173, "900 K": 166}, "third": {"600 K": -310, "900 K": -228}}, "undoped_conductivity_over_relaxation_time_1e18_per_ohm_m_s": {"600 K": 0.0035, "900 K": 0.083}, "undoped_conductivity_over_relaxation_time_by_axis_1e18_per_ohm_m_s": {"best conducting": {"600 K": 0.0043, "900 K": 0.1}, "second": {"600 K": 0.0039, "900 K": 0.09}, "third": {"600 K": 0.0022, "900 K": 0.055}}, "undoped_carriers_of_each_sign_per_cm3": {"600 K": 4.6e+16, "900 K": 1.3e+18}, "fermi_level_below_the_valence_band_top_eV": {"300 K": [-0.07, 0.0, 0.11, 0.4], "600 K": [-0.19, -0.07, 0.08, 0.38], "900 K": [-0.3, -0.16, 0.04, 0.34]}, "conductivity_mass_in_electron_masses": {"300 K": [0.54, 0.55, 0.59, 0.94], "600 K": [0.59, 0.6, 0.64, 1.0], "900 K": [0.67, 0.68, 0.72, 1.1]}, "seebeck_mass_in_electron_masses": {"300 K": [0.65, 0.66, 0.67, 0.84], "600 K": [0.67, 0.68, 0.7, 0.85], "900 K": [0.72, 0.72, 0.74, 0.88]}, "highest_power_factor_over_relaxation_time_1e10_W_per_m_K2_s": {"300 K": 4.1, "600 K": 11, "900 K": 19}, "doping_at_that_power_factor_per_cm3": {"300 K": 4e+19, "600 K": 1e+20, "900 K": 3e+20}, "seebeck_coefficient_at_that_power_factor_microvolt_per_K": {"300 K": 137, "600 K": 136, "900 K": 145}, "gap_of_these_bands_eV": 0.8}, "structure": {"cell": {"a": 4.37, "b": 11.988, "c": 6.247, "beta": 97.14}, "sites": [["Pd", "2a", 0, 0, 0], ["Sb", "4e", 0.1462, 0.1499, 0.518], ["S", "4e", 0.1664, 0.6662, 0.6746], ["S", "4e", 0.2692, 0.5474, 0.2133]], "relaxed_in": "r²SCAN+rVV10", "starting_structure": "a guess, made by putting other elements into another crystal's structure, and relaxing or resizing it with learned potentials"}, "ground_state": {"method": "r²SCAN+rVV10", "program": "dft", "energy_above_hull_meV_per_atom": 0, "magnetic_order": "none"}, "notes_on_the_results": {"notes": ["The undoped crystal's own electrons and holes change the coefficient by 10 μV/K or more up to 10¹⁹ per cm³ at 900 K, and the second set's often at heavier doping and lower temperature too. Those values hang on the gap, and on giving electrons and holes the same relaxation time. r²SCAN usually makes a gap too narrow. HSE06 gives these bands a gap of 1.40 eV.", "The bands have a gap of 0.80 eV, against a gap of 0.81 eV without spin–orbit coupling.", "Within 0.3 eV of their top, the valence bands have maxima at the zone-boundary point k = (0.5, 0, 0) (one valley). Here k is in the reciprocal axes of the conventional cell. Valleys with a barrier of under 15 meV between them count as one. Where two bands cross, the interpolation can make the crossing look like a valley.", "The sums count the calculated bands' states within 1.2 eV of the band edges, with BoltzTraP2's limit on the Fermi function's argument (fd._FD_XMAX) set to 60. For the second set, our script finds the mean squared velocity at each energy in bins of 0.005 meV, on up to eight randomly shifted k-meshes.", "BoltzTraP2 interpolated the bands from 2,820 k-points that symmetry leaves distinct, and misses further points near the edges by about 1 meV. The crystal's lattice planes lie up to 12.0 Å apart, so each k-point near a band edge was put on a line of 16 across the zone, at right angles to those planes. As a check, the sums were repeated with lines of half as many, and with a Fourier series that is smoother from one line to the next, each time with other random shifts. That changes the given tables of Seebeck coefficients and conductivities by 2% or less, with a coefficient's size taken as at least 86 μV/K and at most 500. Any that it changes by over 5%, or doesn't give, is null, as is an axis's coefficient wherever its conductivity is. So is any mass or power factor that rests on one, or itself changes by over 10%, or whose best doping isn't settled.", "The undoped values hang on the gap, and the coefficient above all on the assumption that electrons and holes have the same relaxation time. At 600 K they hold only for a perfect crystal, since a real one's defects can outnumber so few carriers. At 300 K so few carriers cross the gap that they aren't given.", "The remaining notes are on the crystal's structure and ground state.", "The crystal's relaxation began in space group P-1 with 14 atoms in the primitive cell, and ended within 0.03 Å of the higher symmetry of space group P2_1/c."]}, "run_times": {"this_property": ["r²SCAN single point (14 atoms, 30 k-points): 14 s on 4 vCPUs (AMD EPYC).", "r²SCAN single point (14 atoms, 120 k-points): 12 s on 16 vCPUs (AMD EPYC).", "r²SCAN single point with band energies, 3 runs (14 atoms, 72 k-points): from 8 s (bands at 30 k-points) to 19 s (bands at 215 k-points) on 16 vCPUs (AMD EPYC), summing to 37 s.", "r²SCAN+SOC single point with band energies, 5 runs (14 atoms, 64 k-points): from 70 s (bands at 136 k-points) to 2.0 min (bands at 151 k-points) on 16 vCPUs (Intel Xeon), summing to 7.3 min.", "r²SCAN+SOC single point with band energies, 9 runs (14 atoms, 64 k-points): from 78 s (bands at 247 k-points) to 2.7 min (bands at 248 k-points) on 16 vCPUs (Intel Xeon), summing to 18 min.", "BoltzTraP2, band interpolation and Boltzmann transport, 3 runs (14 atoms, 10 bands): from 29 s (1,412 irreducible k-points) to 1.8 min (2,820 irreducible k-points) on 4 vCPUs, summing to 4.1 min.", "BoltzTraP2, band interpolation and search for valleys (14 atoms, 10 bands, 597 irreducible k-points): 4 s on 4 vCPUs (AMD EPYC).", "Together these used 7.2 vCPU-hours."]}}